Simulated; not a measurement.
{"reaction": "SiI2(CH3)2 + HI → SiI3CH3 + CH4", "what": "Protolysis in the gas: the I of HI takes the place of CH3 on Si, and that leaves with its H.", "about": "One reaction of two uncharged molecules in the gas. The first is a precursor for atomic layer or chemical vapour deposition, a fragment of one or the product of its earlier exchanges, and the other a co-reactant, etchant, by-product or radical that it may meet. Such reactions run where doses overlap, and are only analogues of those on a surface. The reaction was listed by rule, so the same pair may react faster in another way, and its molecules may never have been made. Each is taken as a monomer, though some, such as BH3 and many of Al's, dimerise. Formulas show which atoms are joined, and no multiple bonds.", "method": {"program": "PySCF 2.15.1, in Gaussian basis sets with density fitting. Elements beyond Kr have scalar-relativistic core potentials, and lighter ones no relativity.", "search": "The learned potential OrbMol-v2 searched each molecule's shapes, conformers and spins. It sought the path from random guesses with the bonds half made, and by drawing the free molecules together, and followed each saddle down on both sides. Isomers of one complex are taken to interconvert freely.", "structures": "The lowest few forms of each molecule and the lowest path's saddles were relaxed in ωB97X-D3(BJ), in def2-TZVP with def2-SVP on C and H. So were that path's intermediates, and the reactants' complex and the deepest one where the potential binds them by over 34 kJ/mol, in one whole spin. That functional also gave the harmonic vibrations (by finite differences), the dipoles, the Mayer bond orders and the Hirshfeld charges, whose free atoms are spherical, spin-restricted Hartree–Fock ones.", "energies": "Single points on those structures in def2-TZVPD, with no counterpoise correction. ωB97M-V is the main method, and each molecule has the spin that is lowest in it. Open shells are unrestricted, and so is a singlet saddle, pair's complex or molecule with a partly filled d shell, where ωB97X-D3(BJ) finds that lower. Those states were tested for stability only in that functional, from which the others start. The d⁰ molecules of Cr, Ru and Os were tested too, unless a doubt says otherwise, but are taken as open shells only where all four functionals prefer that by 8 kJ/mol or more, since exact exchange favours it. Other singlet molecules are restricted and untested. r²SCAN has no exact exchange, and usually puts barriers too low. Spin–orbit coupling is left out, but for the levels of free O, OH and halogen atoms, which are from separate first-order PBE0 runs in our DFT code.", "CCSD(T)": "On restricted Hartree–Fock orbitals with a frozen core, in def2-TZVPP, plus MP2's change on going to def2-QZVPP. It isn't extrapolated to a complete basis. Transition metals' outer s and p shells, and the d shells of Ga to Br and In to I, are correlated in these valence bases with no counterpoise correction, which overbinds their saddles and complexes (by up to 26 kJ/mol, or 39%, in a few tests in MP2).", "thermal_terms": "Ideal gases at 1 bar, of rigid rotors with unscaled harmonic vibrations, each in one conformer. The entropy of modes under about 100 cm⁻¹ is damped by Grimme's formula. All the methods share these terms.", "rates": "Transition-state theory from the free reactants over each saddle, with Eckart's tunnelling. That is in series with their meeting, as hard spheres 5 Å across, and with the products' parting, by detailed balance with such a meeting (or for a single product, with its falling apart at kT/h). They're forward rates, in the limit of high pressure, with any complex in a steady state. An error of 10 kJ/mol changes one eightfold at 300 °C. The shared entropies' error can be tenfold too, and isn't in the spread."}, "known_errors": ["Against measurements on small molecules, ωB97M-V missed three of our five marks. Its reaction enthalpies are off by 7 kJ/mol on average (8%) in 27 cases with no transition metal, which passed, and by 20 (24%) in 14 with one, which missed. Its 16 rates of abstraction are off threefold on average, which passed. Its 12 other rates are off twentyfold, and their changes between like cases by 106%, which missed. The worst are its only two of transition metals: Ti(NMe2)4 with NH3 is ten million times too slow, for no known reason, and Fe(CO)4 with H2, which changes spin, 20,000 times too fast. Its 20 activation energies are off by 7 kJ/mol (42%), which missed. In that order CCSD(T), which lacks that Ti case, is off by 6%, 16%, elevenfold, eightfold and 21%. Four more cases have no calculated rate. Nearly all the rates are of silanes and germanes, and none is of Mo, W, Ru, Rh or Ir, nor of an exchange between centres, a silylation, an addition to an oxo or a transfer of O.", "In 47 random cases with a rate, most of them small, a separate search from other random starts gave one over ten times higher in 1 (2%), by 300,000 times, and over ten times lower in 2.", "DFT refines only the potential's lowest saddle for a stage, unless that fails. "], "molecules": {"SiI2(CH3)2": {"spin": "singlet", "reacting_bonds": ["Si–C 1.85 Å, order 1.18"], "charges_e": ["Si +0.30"], "dipole_D": 2.39, "symmetry_number": 2}, "HI": {"spin": "singlet", "reacting_bonds": ["H–I 1.61 Å, order 0.99"], "dipole_D": 0.51, "symmetry_number": 1}, "SiI3CH3": {"spin": "singlet", "reacting_bonds": ["Si–I 2.41 Å, order 1.19"], "charges_e": ["Si +0.23"], "dipole_D": 1.63, "symmetry_number": 3}, "CH4": {"spin": "singlet", "reacting_bonds": ["H–C 1.10 Å, order 1.00"], "dipole_D": 0.0, "symmetry_number": 12}}, "reaction_enthalpy_at_298_K_kJ_mol": {"ωB97M-V": -64.4, "PW6B95-D3(BJ)": -74.7, "PBE0-D3(BJ)": -71.0, "r²SCAN-D4": -69.3, "CCSD(T)": -68.6, "range": "10.3 kJ/mol, 15% of their mean size", "signs": "agree"}, "of_which_zero_point_kJ_mol": 8.5, "reaction_entropy_at_298_K_J_mol_K": -12.6, "ωB97M-V_reaction_free_energy_at_1_bar_kJ_mol": {"100 °C": -59.4, "200 °C": -57.3, "300 °C": -55.1, "400 °C": -52.5}, "paths": [{"whole_spin": "singlet", "tries": 192, "path": "The lowest found. A lower one may exist.", "stages": [{"saddle_between": "the reactants' complex and the products' complex, by descents in DFT", "imaginary_mode_cm-1": "330i", "enthalpy_over_the_free_reactants_at_298_K_kJ_mol": {"ωB97M-V": 189.2, "PW6B95-D3(BJ)": 174.9, "PBE0-D3(BJ)": 167.3, "r²SCAN-D4": 173.1, "CCSD(T)": 192.2, "range": "24.9 kJ/mol, 14% of their mean size", "signs": "agree"}, "of_which_zero_point_kJ_mol": 7.0, "entropy_at_298_K_J_mol_K": -146.1, "parting": ["Si–C 2.16 Å, order 0.60", "H–I 2.15 Å, order 0.33"], "forming": ["Si–I 3.02 Å, order 0.45", "H–C 1.22 Å, order 0.52"], "other_bonds_between_the_two": ["Si–H 1.80 Å, order 0.20"], "charge_on_the_first_reactants_atoms_e": 0.29, "structure_Å": "C 0.00 0.00 0.00; H -1.06 0.00 0.28; H 0.10 0.47 -0.99; H 0.43 -1.00 -0.05; Si 0.70 0.35 2.02; C -0.20 1.67 2.96; H -0.77 1.20 3.78; H 0.53 2.40 3.35; H -0.87 2.20 2.28; I 2.96 -0.34 2.32; I -0.49 -1.70 2.76; I 1.84 2.76 0.59; H 0.69 0.95 0.32"}]}], "rates": {"°C": [100, 200, 300, 400], "log10_rate_constant_cm3_per_molecule_and_s": {"ωB97M-V": [-40.6, -34.9, -31.1, -28.5], "PW6B95-D3(BJ)": [-38.6, -33.3, -29.8, -27.4], "PBE0-D3(BJ)": [-37.5, -32.5, -29.2, -26.8], "r²SCAN-D4": [-38.3, -33.1, -29.7, -27.3], "CCSD(T)": [-41.0, -35.2, -31.4, -28.7], "range": [3.5, 2.7, 2.2, 1.9]}, "ωB97M-V_log10_chance_per_collision": [-30.9, -25.3, -21.6, -19.0], "ωB97M-V_limited_at_300_°C_by": "a saddle", "ωB97M-V_tunnelling_factor_at_the_highest_saddle": [1.1, 1.0, 1.0, 1.0]}, "run_times": ["search over shapes, conformers and spins, with the learned potential OrbMol-v2, 4 runs (2 to 11 atoms): 7 to 15 s each on 4 vCPUs (AMD EPYC, Intel Xeon).", "ωB97X-D3(BJ) relaxations and vibrations, and single points in four functionals, in PySCF, 2 runs (8 to 11 atoms): 284 to 317 s each on 8 vCPUs (AMD EPYC).", "ωB97X-D3(BJ) relaxations and vibrations, and single points in four functionals, in PySCF, 2 runs (2 to 5 atoms): 11 to 15 s each on 4 vCPUs (AMD EPYC).", "search for a reaction's path, with the learned potential OrbMol-v2, 2 runs (13 atoms): 271 to 539 s each on 16 vCPUs (AMD EPYC).", "ωB97X-D3(BJ) saddle search and vibrations, and single points in four functionals, in PySCF (13 atoms): 1,633 s on 8 vCPUs (AMD EPYC).", "CCSD(T) in a triple-zeta basis, and MP2 in that and a quadruple-zeta one, in PySCF (13 atoms): 3,781 s on 32 vCPUs (Intel Xeon).", "CCSD(T) in a triple-zeta basis, and MP2 in that and a quadruple-zeta one, in PySCF, 2 runs (8 to 11 atoms): 1,000 to 1,248 s each on 16 vCPUs (AMD EPYC, Intel Xeon).", "CCSD(T) in a triple-zeta basis, and MP2 in that and a quadruple-zeta one, in PySCF, 2 runs (2 to 5 atoms): 5 to 7 s each on 4 vCPUs (AMD EPYC)."]}